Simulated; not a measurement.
{"series": "Adsorption of SiH2(NEt2)2 on fluorinated crystalline oxides", "what_changes": "the oxide", "about": "These values are gathered from the members' own records, and the series may have further members that aren't given here. A pair of members is compared in the methods that have both. The methods disagree on it if two put it in opposite orders, each by more than any stated margin, and it's otherwise too close to tell if one is within that margin. Signs are counted likewise. A percentage is null where the mean size is within the margin. Agreement between methods doesn't show that they're right.", "quantities": [{"quantity": "adsorption energy, in eV", "methods_and_checks": ["Plane-wave PAW DFT, with one adsorbate in a periodic slab's cell. A learned potential proposed the poses, r²SCAN+rVV10 relaxed the best, and the other functionals took its lowest structure, which they relaxed again on metals and left as it was elsewhere, so another form may be lower in them. Each value is for the lowest structure found in which the adsorbate stays whole, counted from the clean slab and the free adsorbate, and is negative for binding. A member that reacted in every start, or in effect in its lowest structure, is missing. Reactions weren't searched for and no barrier was calculated, so a member with no remark on a lower product may be only metastable too. Members can also differ in their cell, as each one's coverage shows, and unlike surfaces in their slab's thickness and in how fully they're ended."], "members": [{"member": "fluorinated α-Al₂O₃(0001), with 15.3 bridging F per nm²", "note": "0.7 per nm²; no bond to the surface; its class is unchecked against measurements", "r²SCAN+rVV10": -0.55, "rev-vdW-DF2": -0.48, "RPBE-D3": -0.57, "HSE06-D3": -0.68, "ωB97M-V": -0.61}, {"member": "α-cristobalite SiO₂(101) with 4.9 F per nm²", "note": "0.6 per nm²; no bond to the surface; its class is unchecked against measurements", "r²SCAN+rVV10": -0.61, "rev-vdW-DF2": -0.51, "RPBE-D3": -0.54, "HSE06-D3": -0.67, "ωB97M-V": -0.65}, {"member": "fluorinated wurtzite ZnO(10-10), with 11.9 F per nm²", "note": "0.5 per nm²; N bonded to the surface's Zn at 2.03 Å, with 1 Zn–O bond of the slab opened; counted from a metastable form of the clean slab; its class is unchecked against measurements; its own record has a doubt", "r²SCAN+rVV10": -1.69, "rev-vdW-DF2": -1.45, "RPBE-D3": -1.57, "HSE06-D3": -1.56, "ωB97M-V": -1.68}, {"member": "fluorinated β-Ga₂O₃(010), with 2.9 terminal F and 8.7 bridging F per nm²", "note": "0.5 per nm²; Si bonded to the surface's F at 1.78 Å; counted from a metastable form of the clean slab; its class is unchecked against measurements", "r²SCAN+rVV10": -2.37, "rev-vdW-DF2": -1.89, "RPBE-D3": -1.56, "HSE06-D3": -2.13, "ωB97M-V": -2.39}, {"member": "fluorinated bixbyite Y₂O₃(111), with 3.1 bridging F per nm²", "note": "0.5 per nm²; Si bonded to the surface's O at 1.73 Å; its class is unchecked against measurements", "r²SCAN+rVV10": -2.03, "rev-vdW-DF2": -1.58, "RPBE-D3": -1.53, "HSE06-D3": -2.34, "ωB97M-V": -2.11}, {"member": "fluorinated monoclinic ZrO₂(-111), with 18.0 F per nm²", "note": "0.8 per nm²; H bonded to the surface's Zr at 2.19 Å, with 1 Zr–F bond of the slab opened; counted from a metastable form of the clean slab; its class is unchecked against measurements", "r²SCAN+rVV10": -1.06, "rev-vdW-DF2": -0.88, "RPBE-D3": -0.89, "HSE06-D3": -1.27, "ωB97M-V": -1.12}, {"member": "fluorinated bixbyite In₂O₃(111), with 3.4 bridging F per nm²", "note": "0.6 per nm²; Si bonded to the surface's O at 1.73 Å, with 1 In–F bond of the slab opened; the search also met a lower product of a reaction, at -2.60 eV in r²SCAN+rVV10; that product may have a partly filled band, so its energy may depend more than usual on the coverage; its class is unchecked against measurements; its own record has a doubt", "r²SCAN+rVV10": -1.96, "rev-vdW-DF2": -1.47, "RPBE-D3": -1.28, "HSE06-D3": -2.03, "ωB97M-V": -1.93}, {"member": "fluorinated rutile SnO₂(110), with 4.7 terminal F and 4.7 bridging F per nm²", "note": "0.6 per nm²; no bond to the surface; on a denser k-mesh than usual; this state may have a partly filled band, so its energy may depend more than usual on the coverage; the search also met a lower product of a reaction, at -2.37 eV in r²SCAN+rVV10; that product may have a partly filled band, so its energy may depend more than usual on the coverage; its class is unchecked against measurements; its own record has a doubt", "r²SCAN+rVV10": -1.7, "rev-vdW-DF2": -1.97, "RPBE-D3": -1.91}, {"member": "fluorinated monoclinic HfO₂(-111), with 18.3 F per nm²", "note": "0.6 per nm²; N bonded to the surface's Hf at 2.26 Å, with 3 Hf–O and 3 Hf–F bonds of the slab opened; counted from a metastable form of the clean slab; its class is unchecked against measurements", "r²SCAN+rVV10": -1.24, "rev-vdW-DF2": -1.17, "RPBE-D3": -1.62, "HSE06-D3": -1.41, "ωB97M-V": -1.33}], "agreement": {"margin": 0.05, "all methods": {"on_each_member's_sign": {"agree": 9, "disagree": 0}, "on_each_pair's_order": {"agree": 23, "disagree": 8, "too_close_to_tell": 5}}, "rev-vdW-DF2 against r²SCAN+rVV10": {"on_each_member's_sign": {"agree": 9, "disagree": 0}, "on_each_pair's_order": {"agree": 30, "disagree": 3, "too_close_to_tell": 3}, "mean_difference": 0.201, "mean_absolute_difference_as_percent_of_the_mean_size": 17.8, "mean_absolute_difference_in_changes_between_members_as_percent_of_their_mean_size": 37.5}, "RPBE-D3 against r²SCAN+rVV10": {"on_each_member's_sign": {"agree": 9, "disagree": 0}, "on_each_pair's_order": {"agree": 23, "disagree": 7, "too_close_to_tell": 6}, "mean_difference": 0.193, "mean_absolute_difference_as_percent_of_the_mean_size": 22.4, "mean_absolute_difference_in_changes_between_members_as_percent_of_their_mean_size": 62.1}, "HSE06-D3 against r²SCAN+rVV10": {"on_each_member's_sign": {"agree": 8, "disagree": 0}, "on_each_pair's_order": {"agree": 26, "disagree": 1, "too_close_to_tell": 1}, "mean_difference": -0.0725, "mean_absolute_difference_as_percent_of_the_mean_size": 11.5, "mean_absolute_difference_in_changes_between_members_as_percent_of_their_mean_size": 25.8}, "ωB97M-V against r²SCAN+rVV10": {"on_each_member's_sign": {"agree": 8, "disagree": 0}, "on_each_pair's_order": {"agree": 27, "disagree": 0, "too_close_to_tell": 1}, "mean_difference": -0.0388, "mean_absolute_difference_as_percent_of_the_mean_size": 3.4, "mean_absolute_difference_in_changes_between_members_as_percent_of_their_mean_size": 6.2}}}]}